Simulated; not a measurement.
{"formula": "Zn4SiS6", "space_group": "Cc", "property": "dielectric response", "method": {"name": "r²SCAN perturbation theory, at 0 K", "program": "dft", "known_error": "In our tests against measurements, in r²SCAN, electronic permittivities of main-group and closed-shell compounds were typically 4% too high (65 crystals), and static ones under 20 were 4% off (85, mostly measured at room temperature)."}, "notes": ["The indices and the reflectance, at normal incidence, hold well below the gap and above the vibrations, and the polarisability is by Clausius and Mossotti's relation. A single permittivity is a mean over directions, and the single index and the reflectance follow from the mean electronic permittivity. The principal indices are listed lowest first, and the birefringence is their spread.", "Tensors have x along a and y in the plane of a and b, and a Born tensor is that of the atom at its site's listed position, with a row for each direction of the field. An element's sites are numbered in the structure's order.", "The listed frequencies are harmonic, at Γ and transverse, with each degenerate set given once. Stability away from Γ wasn't calculated.", "The static permittivity is for a cell that keeps its shape, so it leaves out any part from a piezoelectric strain.", "The remaining notes are on the crystal's structure and ground state.", "The gap in r²SCAN is typically 20 to 30% too narrow, by our tests."], "caution": "Some of these results are doubtful; see the notes after them.", "structure": {"cell": {"a": 11.678, "b": 6.756, "c": 11.667, "beta": 109.53}, "sites": [["Zn", "4a", 0, 0.0702, 0], ["Zn", "4a", 0.1411, 0.283, 0.3446], ["Zn", "4a", 0.3298, 0.3998, 0.6945], ["Zn", "4a", 0.3453, 0.1044, 0.0024], ["Si", "4a", 0.0763, 0.232, 0.7571], ["S", "4a", 0.1334, 0.487, 0.688], ["S", "4a", 0.1407, 0.0246, 0.1996], ["S", "4a", 0.1461, 0.252, 0.9468], ["S", "4a", 0.3281, 0.2462, 0.5088], ["S", "4a", 0.3863, 0.2581, 0.1949], ["S", "4a", 0.4537, 0.2734, 0.8856]], "relaxed_in": "r²SCAN", "starting_structure": "a guess, made by putting other elements into another crystal's structure, and relaxing or resizing it with learned potentials"}, "values": {"static_permittivity": 10.1, "electronic_permittivity": 5.63, "ionic_permittivity": 4.47, "refractive_index": 2.37, "principal_refractive_indices": [2.364, 2.367, 2.389], "birefringence": 0.025, "reflectance_below_the_gap": 0.166, "electronic_polarisability_Å3_per_formula_unit": 31.4, "static_permittivity_tensor": [[10.3, 0, 0.08], [0, 10.1, 0], [0.08, 0, 9.89]], "electronic_permittivity_tensor": [[5.65, 0, 0.05], [0, 5.59, 0], [0.05, 0, 5.66]], "born_charges_e": [{"site": "Zn1", "mean": 2.07, "tensor": [[2.19, -0.02, -0.22], [-0.17, 1.83, 0.13], [-0.04, 0.04, 2.18]]}, {"site": "Zn2", "mean": 2.22, "tensor": [[2.26, 0.24, 0.14], [0.24, 2.26, -0.09], [0.07, 0.08, 2.14]]}, {"site": "Zn3", "mean": 2.09, "tensor": [[2.12, 0.16, -0.02], [0.05, 1.84, 0.2], [-0.19, -0.01, 2.3]]}, {"site": "Zn4", "mean": 2.26, "tensor": [[2.22, 0.16, 0.08], [0.33, 2.42, 0.13], [0.07, -0.12, 2.13]]}, {"site": "Si", "mean": 2.77, "tensor": [[2.48, 0.42, 0.23], [0.14, 3.06, -0.02], [0.56, 0.34, 2.77]]}, {"site": "S1", "mean": -1.84, "tensor": [[-1.97, -0.31, 0.23], [-0.33, -2.25, -0.14], [0.15, -0.05, -1.31]]}, {"site": "S2", "mean": -1.89, "tensor": [[-1.25, -0.17, 0.04], [-0.21, -2.32, 0.1], [-0.1, 0.11, -2.09]]}, {"site": "S3", "mean": -1.87, "tensor": [[-1.94, -0.09, -0.09], [-0.19, -1.37, 0.16], [-0.14, 0.2, -2.3]]}, {"site": "S4", "mean": -1.97, "tensor": [[-1.87, -0.21, -0.2], [-0.16, -2.08, -0.3], [-0.25, -0.29, -1.95]]}, {"site": "S5", "mean": -1.86, "tensor": [[-2.04, 0.4, -0.46], [0.25, -1.72, -0.28], [-0.46, -0.36, -1.82]]}, {"site": "S6", "mean": -1.98, "tensor": [[-2.2, -0.11, 0.27], [-0.12, -1.68, 0.02], [0.31, 0.13, -2.06]]}], "infrared_active_frequencies_cm-1": [58, 68, 70, 76, 78, 79, 83, 86, 88, 93, 97, 102, 103, 106, 108, 112, 117, 121, 129, 130, 133, 167, 169, 175, 183, 185, 189, 197, 207, 212, 217, 229, 231, 245, 247, 248, 253, 255, 257, 260, 265, 268, 271, 275, 278, 279, 287, 299, 300, 313, 317, 319, 322, 323, 327, 438, 458, 559, 560, 578, 586, 588, 601], "permittivity_that_each_adds": [0.01, 0.01, 0.01, 0.03, 0.01, 0.01, 0.02, 0.02, 0.05, 0.03, 0.0, 0.02, 0.25, 0.1, 0.07, 0.06, 0.11, 0.08, 0.06, 0.0, 0.0, 0.28, 0.18, 0.03, 0.03, 0.17, 0.01, 0.46, 0.22, 0.08, 0.06, 0.11, 0.0, 0.39, 0.02, 0.11, 0.03, 0.01, 0.21, 0.1, 0.25, 0.03, 0.05, 0.0, 0.06, 0.12, 0.0, 0.03, 0.04, 0.0, 0.02, 0.01, 0.04, 0.01, 0.02, 0.0, 0.0, 0.06, 0.06, 0.11, 0.06, 0.05, 0.0], "other_optical_frequencies_cm-1": [], "highest_polar_longitudinal_frequency_cm-1": 604}, "ground_state": {"method": "r²SCAN", "program": "dft", "energy_above_hull_meV_per_atom": 70, "magnetic_order": "none"}, "notes_on_the_results": {"notes": ["The k-mesh may be coarse for the vibrations. It wasn't refined further, since a small error in their forces would change the static permittivity by under 4%.", "Of the 4.47 that the ions add to the mean permittivity, 0.46 comes from the vibration at 197 cm⁻¹ (kinetic energy 64% S and 35% Zn) and 0.39 from that at 245 cm⁻¹ (78% S and 20% Zn). The lowest vibration that adds 0.1 or more is at 103 cm⁻¹ (72% Zn and 25% S), and adds 0.25. The polar vibrations' mean frequency, weighted by what each adds and taken over inverse squares, is 174 cm⁻¹. That leaves out those under 83 cm⁻¹, which together add only 0.08.", "The lowest optical vibration's kinetic energy is 74% Zn and 26% S, and the highest one's 57% Si and 43% S."]}, "run_times": {"this_property": ["r²SCAN DFPT Γ-point phonons, permittivity and Born charges with their ground state (22 atoms, 32 k-points, further k-points of its own for the field's response): 1.8 min on 16 vCPUs (AMD EPYC)."]}}